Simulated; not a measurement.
{"material": "P6₃/mmc BaAgP(10-12) on F-43m TaRuSb(110)", "family": "junctions of semiconductors and insulators", "design": {"substrate": "TaRuSb", "film": "BaAgP", "fit": 1}, "method": "One abrupt interface between two stoichiometric slabs in vacuum, at 0 K, with the film strained to the substrate. Indices are on the axes of each space group's standard setting. Each crystal was relaxed beforehand in r²SCAN+rVV10 in VASP. The learned potential PET-MAD ranked its faces and endings, and with D3 chose the arrangement, and but for magnetic metals and some other magnets set the film's thinning and inner displacements and each slab's far face, which DFT holds as they are. r²SCAN+rVV10 in our DFT code (PAW, 480 eV, dipole correction) relaxed up to 6 Å on each side of the interface, and the same atoms of each slab alone, for up to three pairs of endings. The values are those of the pair with the highest work of separation less the cost of its two cuts, which is the potential's less what the bare slabs gain in DFT. Band edges are those of the unstrained bulk crystals in HSE06, plus any spin–orbit shift from r²SCAN in VASP, lined up by the atoms' potentials in each slab's middle, and followed to the interface along any field there.", "check_against_measurements": {"summary": "The valence offsets were compared with published measurements on 103 pairs, whatever face was measured, and the conduction offsets on 40, many of them derived from measured gaps. They were 0.91 and 0.93 eV off (root mean square). Half of the valence offsets were within 0.38 eV, but 19 missed by over 1 eV, and the worst by 3.9 eV. Sorted afterwards, those with a face that is said to be made neutral by a partly filled plane, or with a warning of a field, did no better than predicting no change, and those with a gap of over 6 eV were about 1.2 eV off. The work and the dipole are unchecked. About a fifth of the library was added after this comparison: most of its magnets, ordered alloys and semimetals, every crystal of over 24 atoms, and those with Pr, Nd or a noble gas.", "properties": {"valence offset": {"bar": "missed, with a mean error in a change of 0.92 eV, against a bar of 0.35 and 1.76 for predicting no change", "least_change_taken_as_resolved": "0.95 eV"}, "conduction offset": {"bar": "missed, with a mean error in a change of 0.70 eV, against a bar of 0.35 and 1.42 for predicting no change", "least_change_taken_as_resolved": "0.95 eV"}}}, "known_limit": "Our DFT code often warns that a k-mesh, which is shifted off Γ, lacks the crystal's symmetry. For 107 bulk crystals with that warning, the HSE06 gaps were within 0.1 eV of VASP's. Its effect on the slabs is untested.", "warnings": ["Nothing tests how far the two crystals would react in time, or whether this interface could be grown. Other faces, endings or oxygen contents can give very different values."], "caution": "Some of these results are doubtful; see the notes after them.", "substrate": {"formula": "TaRuSb", "space_group": "F-43m", "lattice_lengths_A": [6.141, 6.141, 6.141], "face": "(110)", "cells_in_the_ending": 1, "outer_planes_before_relaxing": "TaRuSb, TaRuSb at 2.2 Å", "on_the_relaxed_bare_face": "each element's outermost atom lies at a depth of 0.0 Å for Sb, 0.4 Å for Ru and 0.4 Å for Ta", "hse06_gap_eV": 1.25, "r2scan_rvv10_gap_without_spin_orbit_coupling_eV": 0.86, "spin_orbit_coupling_included": true, "bare_ionisation_energy_eV": 4.77, "bare_electron_affinity_eV": 3.52}, "film": {"formula": "BaAgP", "space_group": "P6_3/mmc", "lattice_lengths_A": [4.484, 4.484, 8.865], "face": "(10-12)", "cells_in_the_ending": 1, "outer_planes_before_relaxing": "AgP, Ba₂ at 0.5 Å, AgP at 1.0 Å, AgP at 2.9 Å", "on_the_relaxed_bare_face": "each element's outermost atom lies at a depth of 0.0 Å for Ag, 0.1 Å for P and 0.1 Å for Ba", "note": "The lattice lengths are the unstrained crystal's, and the bare levels the strained film's.", "hse06_gap_eV": 0.73, "r2scan_rvv10_gap_without_spin_orbit_coupling_eV": 0.39, "spin_orbit_coupling_included": true, "bare_ionisation_energy_eV": 3.19, "bare_electron_affinity_eV": 2.46}, "fit": "1 cell of BaAgP(10-12) on 2 of TaRuSb(110), with [1-210] along [1-10], in 53.3 Å² and 114 atoms; the film is strained by +4.2% and −3.2% in the plane and −0.2% along its normal", "values": {"valence_offset_eV": 0.24, "conduction_offset_eV": -0.27, "work_of_separation_J_per_m2": 1.99, "shortest_distance_across_A": 2.56, "interface_dipole_eV": -1.33, "alignment": "straddling (type I), with the lower conduction edge in BaAgP and the higher valence edge in BaAgP"}, "standard_errors": {}, "definitions": {"valence_offset_eV": "The film's valence edge less the substrate's.", "conduction_offset_eV": "The film's conduction edge less the substrate's.", "work_of_separation_J_per_m2": "The energy to part the interface into two relaxed slabs, with the film still strained.", "shortest_distance_across_A": "The shortest distance between an atom of the substrate and one of the film.", "interface_dipole_eV": "How far joining raises the film's levels against the substrate's, from where a common vacuum level puts them."}, "search": ["the learned potential PET-MAD, with D3's dispersion, relaxed 32 placings, and has a work of separation of 2.19 J/m² for this one", "TaRuSb ends, before relaxing and in one cell of its face, in TaRuSb, TaRuSb at 2.2 Å", "BaAgP ends, before relaxing and in one cell of its face, in AgP, Ba₂ at 0.5 Å, AgP at 1.0 Å, AgP at 2.9 Å"], "other_endings": [], "bonding": "shortest distance across 2.56 Å (P–Ta, the film's atom first); contacts within 1.17 times their covalent radii and 0.7 Å of both atoms' shortest: P–Ta 3.8 per nm² at 2.56–3.02 Å, P–Sb 1.9 per nm² at 2.73 Å, Ag–Ru 3.8 per nm² at 2.76–2.93 Å, Ag–Ta 7.5 per nm² at 2.89–2.92 Å, Ba–Ru 1.9 per nm² at 3.05 Å, Ba–Sb 1.9 per nm² at 3.21 Å", "structure": {"cell_A": [[4.342, 0.0, 0.0], [0.0, 12.281, 0.0], [0.0, 0.0, 60.48]], "symbols": "Ta Ru Sb Ta Ru Sb Ta Ru Sb Ta Ru Sb Ta Ru Sb Ta Ru Sb Ta Ru Sb Ta Ru Sb Ta Ru Sb Ta Ru Sb Ta Ru Sb Ta Ru Sb Ta Ru Sb Ta Ru Sb Ta Ru Sb Ta Ru Sb Ta Ru Sb Ta Ru Sb Ta Ru Sb Ta Ru Sb Ta Ru Sb Ta Ru Sb Ag P Ba Ba Ag P Ag P Ba Ba Ag P Ag P Ba Ba Ag P Ag P Ba Ba Ag P Ag P Ba Ba Ag P Ag P Ba Ba Ag P Ag P Ba Ba Ag P Ag P Ba Ba Ag P", "substrate_atoms": 66, "positions_from_the_learned_potential_A": [[0.0, 12.28, 7.96], [2.18, 4.65, 7.95], [0.0, 2.97, 7.64], [2.17, 3.09, 9.93], [4.34, 1.5, 10.0], [2.17, 0.02, 10.05], [0.0, 12.27, 12.18], [2.17, 4.61, 12.17], [0.0, 3.07, 12.14], [2.17, 3.07, 14.32], [0.0, 1.54, 14.32], [2.17, 0.0, 14.32], [0.0, 0.0, 16.49], [2.17, 4.61, 16.49], [0.0, 3.07, 16.49], [2.17, 3.07, 18.66], [0.0, 1.54, 18.66], [2.17, 0.0, 18.66], [0.0, 0.0, 20.84], [2.17, 4.61, 20.84], [0.0, 3.07, 20.84], [2.17, 3.07, 23.01], [0.0, 1.54, 23.01], [2.17, 0.0, 23.01], [4.34, 0.01, 25.19], [2.17, 4.58, 25.15], [4.34, 3.06, 25.19], [2.17, 3.08, 27.35], [4.34, 1.54, 27.38], [2.17, 0.02, 27.34], [0.0, 12.17, 29.53], [2.17, 4.69, 29.38], [0.0, 3.16, 29.46], [0.0, 6.14, 7.96], [2.18, 10.79, 7.95], [0.0, 9.11, 7.64], [2.17, 9.23, 9.93], [4.34, 7.64, 10.0], [2.17, 6.16, 10.05], [0.0, 6.13, 12.18], [2.17, 10.75, 12.17], [0.0, 9.21, 12.14], [2.17, 9.21, 14.32], [0.0, 7.68, 14.32], [2.17, 6.14, 14.32], [0.0, 6.14, 16.49], [2.17, 10.75, 16.49], [0.0, 9.21, 16.49], [2.17, 9.21, 18.66], [0.0, 7.68, 18.66], [2.17, 6.14, 18.66], [0.0, 6.14, 20.84], [2.17, 10.75, 20.84], [0.0, 9.21, 20.84], [2.17, 9.21, 23.01], [0.0, 7.68, 23.01], [2.17, 6.14, 23.01], [0.0, 6.12, 25.15], [2.17, 10.77, 25.16], [4.34, 9.23, 25.15], [2.17, 9.2, 27.3], [4.34, 7.64, 27.25], [2.17, 6.17, 27.29], [0.0, 6.19, 29.57], [2.17, 10.72, 29.39], [4.34, 9.12, 29.37], [0.01, 6.42, 52.84], [2.18, 12.18, 52.81], [0.01, 9.88, 52.73], [2.18, 3.37, 52.49], [0.01, 0.88, 52.15], [2.18, 6.99, 52.09], [2.18, 8.88, 50.21], [0.01, 2.79, 50.22], [2.18, 0.07, 49.63], [0.01, 6.23, 49.6], [2.18, 3.62, 49.16], [0.01, 9.69, 49.17], [0.01, 11.46, 47.21], [2.18, 5.3, 47.23], [0.01, 2.69, 46.73], [2.18, 8.83, 46.73], [0.01, 6.21, 46.25], [2.18, 0.09, 46.23], [2.18, 1.84, 44.3], [0.01, 7.96, 44.31], [2.18, 5.36, 43.81], [0.01, 11.5, 43.81], [2.18, 8.87, 43.33], [0.01, 2.76, 43.32], [0.01, 4.51, 41.38], [2.18, 10.63, 41.39], [0.01, 8.03, 40.9], [2.18, 1.89, 40.9], [0.01, 11.54, 40.41], [2.18, 5.43, 40.4], [2.18, 7.18, 38.46], [0.01, 1.01, 38.48], [2.18, 10.69, 37.98], [0.01, 4.55, 37.98], [2.18, 1.93, 37.5], [0.01, 8.09, 37.49], [0.01, 9.87, 35.67], [2.18, 3.7, 35.58], [0.01, 1.02, 34.97], [2.17, 7.23, 35.04], [0.0, 4.63, 34.6], [2.18, 10.82, 34.65], [2.18, 0.1, 31.66], [0.0, 6.46, 32.59], [2.17, 3.66, 32.29], [0.02, 9.79, 32.47], [2.17, 6.77, 31.34], [0.01, 1.28, 31.63]], "relaxed_positions_A": [[0.0, 12.28, 7.96], [2.18, 4.65, 7.95], [0.0, 2.97, 7.64], [2.17, 3.09, 9.93], [4.34, 1.5, 10.0], [2.17, 0.02, 10.05], [0.0, 12.27, 12.18], [2.17, 4.61, 12.17], [0.0, 3.07, 12.14], [2.17, 3.07, 14.32], [0.0, 1.54, 14.32], [2.17, 0.0, 14.32], [0.0, 0.0, 16.49], [2.17, 4.61, 16.49], [0.0, 3.07, 16.49], [2.17, 3.07, 18.66], [0.0, 1.54, 18.66], [2.17, 0.0, 18.66], [0.0, 0.0, 20.84], [2.17, 4.61, 20.84], [0.0, 3.07, 20.84], [2.17, 3.07, 23.01], [0.0, 1.54, 23.01], [2.17, 0.0, 23.01], [4.34, 0.01, 25.2], [2.17, 4.58, 25.17], [4.34, 3.05, 25.19], [2.17, 3.08, 27.39], [4.34, 1.54, 27.4], [2.17, -0.0, 27.38], [0.0, 12.2, 29.58], [2.17, 4.68, 29.41], [0.0, 3.15, 29.51], [0.0, 6.14, 7.96], [2.18, 10.79, 7.95], [0.0, 9.11, 7.64], [2.17, 9.23, 9.93], [4.34, 7.64, 10.0], [2.17, 6.16, 10.05], [0.0, 6.13, 12.18], [2.17, 10.75, 12.17], [0.0, 9.21, 12.14], [2.17, 9.21, 14.32], [0.0, 7.68, 14.32], [2.17, 6.14, 14.32], [0.0, 6.14, 16.49], [2.17, 10.75, 16.49], [0.0, 9.21, 16.49], [2.17, 9.21, 18.66], [0.0, 7.68, 18.66], [2.17, 6.14, 18.66], [0.0, 6.14, 20.84], [2.17, 10.75, 20.84], [0.0, 9.21, 20.84], [2.17, 9.21, 23.01], [0.0, 7.68, 23.01], [2.17, 6.14, 23.01], [0.0, 6.11, 25.15], [2.17, 10.76, 25.18], [4.34, 9.22, 25.16], [2.17, 9.19, 27.31], [4.34, 7.62, 27.28], [2.17, 6.16, 27.3], [0.0, 6.22, 29.55], [2.17, 10.7, 29.45], [4.34, 9.15, 29.39], [0.01, 6.48, 52.89], [2.17, 12.24, 52.86], [0.01, 9.94, 52.78], [2.17, 3.43, 52.54], [0.0, 0.94, 52.2], [2.18, 7.05, 52.14], [2.18, 8.94, 50.26], [0.0, 2.85, 50.27], [2.17, 0.12, 49.68], [0.0, 6.29, 49.65], [2.18, 3.68, 49.21], [0.01, 9.75, 49.22], [0.0, 11.52, 47.26], [2.17, 5.35, 47.28], [0.0, 2.75, 46.78], [2.17, 8.89, 46.78], [0.0, 6.27, 46.3], [2.18, 0.15, 46.29], [2.17, 1.9, 44.35], [0.0, 8.02, 44.36], [2.17, 5.42, 43.86], [0.0, 11.56, 43.86], [2.17, 8.93, 43.38], [0.0, 2.82, 43.37], [0.0, 4.57, 41.43], [2.17, 10.69, 41.44], [0.0, 8.09, 40.95], [2.17, 1.94, 40.95], [0.0, 11.6, 40.46], [2.18, 5.49, 40.45], [2.17, 7.24, 38.52], [0.0, 1.07, 38.53], [2.17, 10.75, 38.03], [0.0, 4.61, 38.03], [2.17, 1.99, 37.55], [0.0, 8.15, 37.54], [0.0, 9.9, 35.71], [2.17, 3.78, 35.61], [0.0, 1.07, 35.01], [2.17, 7.3, 35.06], [0.0, 4.68, 34.63], [2.17, 10.86, 34.74], [2.17, 0.26, 31.5], [0.0, 6.54, 32.56], [2.17, 3.78, 32.32], [0.0, 9.94, 32.5], [2.17, 6.89, 31.34], [0.0, 1.44, 31.64]], "largest_force_eV_per_A": 0.034}, "notes_on_the_results": {"warnings": ["Alone, the slab of TaRuSb has states deep in its gap, as a face that isn't fully reconstructed does. Its bare levels, the dipole and the work may therefore be far from a real surface's, and so may the line-up where the crystals hardly bond.", "The joined cell has next to no gap in r²SCAN, so the offsets depend on how the states there are filled."]}, "run_times": ["structure search with the learned potential PET-MAD and D3 (114 atoms): 134 s on 16 vCPUs (Intel Xeon).", "r²SCAN+rVV10 potentials and edges of a bulk crystal in our DFT code, 2 runs (3 to 6 atoms): 5 to 8 s each on 16 vCPUs (AMD EPYC).", "HSE06 band edges of a bulk crystal in our DFT code, 2 runs (3 to 6 atoms): 8 s each on 16 vCPUs (AMD EPYC).", "r²SCAN+rVV10 relaxation of a slab in our DFT code, 3 runs (48 to 114 atoms): 43 to 528 s each on 16 vCPUs (AMD EPYC).", "r²SCAN+rVV10 single point of a slab in our DFT code, 3 runs (48 to 114 atoms): 36 to 316 s each on 16 vCPUs (AMD EPYC)."]}